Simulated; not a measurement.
{"property": "nucleation of a metal on a surface: a small cluster, flat against heaped", "metal": "Zn", "atoms": 6, "substrate": "monolayer 1T-PtSe₂", "series": ["Zn clusters on monolayer 1T-PtSe₂, by the number of atoms", "Clusters of 6 atoms on monolayer 1T-PtSe₂, by the metal", "Clusters of 6 Zn atoms, by the substrate"], "slab": "It's one free-standing layer. Its cell has 48 atoms.", "method": "Plane-wave PAW DFT, with a dipole correction, a 2×2 k-mesh and 0.03 eV of Gaussian smearing, from which the energies are extrapolated to none. r²SCAN+rVV10 (cutoff 570 eV) chose the structures. PBEsol (420 eV) and rev-vdW-DF2 (420 eV) relaxed those again wherever they give a value, with no wider search. Each of these has its own lattice constant. HSE06+D3(BJ) (420 eV) gives single points on r²SCAN+rVV10's structures. In the DFT code each final energy had a search for lower electronic states with collinear spins, which doesn't try every magnetic order. There is no spin–orbit, zero-point or thermal term, and no vibrations were calculated. The free atom is in each method's lowest state, which needn't be the real atom's.", "search": "The learned potentials PET-MAD-S v1.6.0 and PET-OMat-S v1.0.0 (with D3) and a third one relaxed 490 random, grown and altered starts, and any that split or came within 4.3 Å of its periodic image was dropped. r²SCAN+rVV10 at 450 eV on a 1×1 k-mesh shifted off Γ began to relax 21 of their low structures, and went on with 8, of which 3 had the full settings. A potential also chose some of the relaxations' steps, but every structure here ends on DFT's own forces (at most 0.06 eV/Å, or 0.08 in the other relaxed methods).", "definitions": "A cluster is heaped if an atom sits on top of others, or stands over 1.2 Å above one and clearly further from the slab, so an upright one counts. Any other is called flat, and can be tilted, puckered or even three-dimensional. Either may be a saddle. One under which a bond of the slab has parted counts apart, as reacted. Reactions, alloying and defects weren't searched for. But for their difference, the energies are of the lower of flat and heaped, and a positive binding is a gain.", "known_errors": "This method missed our own marks against measurements. In r²SCAN+rVV10, dimers' binding on metals had a median error of 47% (0.09 eV; always guessing the measured median gives 34%), too strong in 6 of 14, with the right sign in 10 of 11 changes over 0.1 eV. Lone atoms' binding, nearly all on metals, had a median error of 26% (0.53 eV; always guessing the measured median gives 15%), too strong in 21 of 26, with the right sign in 48 of 62 changes over 0.1 eV. Whether the flat cluster of six is the lower gave the observed wetting in 50 of 59 pairs, and wrongly said 'wets' in 9 and 'does not wet' in 0, while guessing that metals alone are wetted gets 50. No nitride, silica or passivated face was among these. A search of twice the effort from another seed, on 25 random pairs of this sort, ended over 0.1 eV lower for 8 of 129 structures and as much higher for 1 (by at most 1.2 eV, or 11% of that one's binding against free atoms). It found 6 forms that the first hadn't, and missed 3. With a denser mesh (and a metal one layer thicker) or a wider sheet, the binding per atom of 12 clusters of four against free atoms moved by at most 0.09 eV (2%). Heaped less flat moved by at most 0.11 eV (10% of its mean size), but for one case whose new search missed the lowest heap, by 2.0 eV.", "doubts": ["Some of these results are doubtful; see the notes after them."], "note": "Its flat form's atoms differ in height by 0.9 Å, so that form isn't a level layer.", "energies_eV": {"heaped less flat, for the whole cluster (positive if flat is lower)": {"PBEsol": 0.29, "rev-vdW-DF2": -0.01, "HSE06+D3(BJ)": 0.3}, "binding per atom, against lone adatoms": {"r²SCAN+rVV10": 0.41, "rev-vdW-DF2": 0.18}, "binding of the last atom, against a lone adatom": {"r²SCAN+rVV10": 0.63, "PBEsol": 0.45, "rev-vdW-DF2": -0.05}, "energy per atom over the bulk metal": {"r²SCAN+rVV10": 0.94, "PBEsol": 0.87, "rev-vdW-DF2": 0.73}, "binding per atom, against free atoms": {"r²SCAN+rVV10": 0.74, "PBEsol": 0.71, "rev-vdW-DF2": 0.37, "HSE06+D3(BJ)": 0.66}, "binding against two clusters, of 4 and 2 atoms": {"r²SCAN+rVV10": 0.97, "PBEsol": 0.82, "rev-vdW-DF2": 0.24, "HSE06+D3(BJ)": 0.7}, "binding against two clusters, of 3 and 3 atoms": {"r²SCAN+rVV10": 1.05, "PBEsol": 1.0, "rev-vdW-DF2": 0.35}}, "agreement_on_the_sign": {"heaped less flat, for the whole cluster (positive if flat is lower)": "too close to tell, as a value is within 0.05 eV of zero", "binding per atom, against lone adatoms": "all 4 methods agree"}, "structures_in_r²SCAN+rVV10": {"surface_cell_ang": [[14.74, 0.0], [7.37, 12.76]], "flat": {"shape": "three-dimensional", "raised_atoms": 0, "distances_between_neighbours_ang": [2.39, 2.4, 2.48, 2.54, 2.55, 2.57, 2.57], "each_atom's_nearest_in_the_slab_ang": ["Se 2.51, Se 2.88, Se 2.88", "Se 2.52, Se 2.67, Se 2.87", "Se 3.29", "Se 2.68", "Se 2.61, Se 2.61", "Se 2.52, Se 2.68, Se 2.86"], "heights_over_the_clean_slab's_highest_atom_but_H_ang": [1.73, 1.63, 2.57, 2.54, 1.78, 1.63], "largest_move_of_a_slab_atom_but_H_ang": 0.13, "bader_charge_e": 1.68, "atoms'_Hirshfeld_moments_muB": [0.0, 0.0, 0.0, 0.0, 0.0, 0.0], "moment_of_the_cell_muB": 0.5, "work_function_eV": 4.11, "binding_within_the_cluster_lifted_off_and_frozen_eV": 1.04, "binding_of_that_frozen_cluster_to_the_slab_eV": 3.43, "distance_to_its_periodic_image_ang": 9.4, "atoms_from_its_middle_ang": ["Zn 3.02 1.75 -0.25", "Zn 1.02 -1.76 -0.35", "Zn 1.08 0.63 0.59", "Zn -1.06 -0.62 0.56", "Zn -3.03 -1.75 -0.20", "Zn -1.03 1.76 -0.35"], "nearest_slab_atoms_ang": ["Se 4.64 2.68 -1.92", "Se -2.70 2.70 -1.97", "Se 0.99 -3.69 -1.96", "Se -4.58 -0.55 -1.93", "Se -2.77 -3.69 -1.93", "Se 2.82 -0.59 -1.92", "Se 0.90 2.74 -1.92", "Se -0.85 -0.49 -2.11", "Pt 2.80 1.62 -3.30", "Pt 1.00 -1.59 -3.42", "Pt -0.88 1.66 -3.42", "Pt -2.77 -1.60 -3.35"]}, "heaped": {"shape": "three-dimensional", "raised_atoms": 1, "distances_between_neighbours_ang": [2.45, 2.47, 2.48, 2.6, 2.6, 2.67, 2.67], "each_atom's_nearest_in_the_slab_ang": ["Se 2.68, Se 2.68, Se 2.95", "Se 2.96", "Se 3.68", "Se 2.66, Se 2.78, Se 2.78", "Se 2.66, Se 2.78, Se 2.78", "Se 2.64, Se 2.73, Se 2.73"], "heights_over_the_clean_slab's_highest_atom_but_H_ang": [1.82, 3.0, 3.11, 1.77, 1.77, 1.72], "largest_move_of_a_slab_atom_but_H_ang": 0.14, "bader_charge_e": 1.53, "atoms'_Hirshfeld_moments_muB": [0.0, 0.0, 0.0, 0.0, 0.0, 0.0], "moment_of_the_cell_muB": 0.0, "highest_filled_and_lowest_empty_level_on_the_mesh_from_the_vacuum_eV": [-4.04, -3.99], "binding_within_the_cluster_lifted_off_and_frozen_eV": 1.27, "binding_of_that_frozen_cluster_to_the_slab_eV": 2.86, "distance_to_its_periodic_image_ang": 9.6, "atoms_from_its_middle_ang": ["Zn 2.91 1.68 -0.38", "Zn 1.05 0.61 0.81", "Zn -1.10 -0.63 0.91", "Zn 0.97 -1.68 -0.43", "Zn -0.97 1.68 -0.43", "Zn -2.87 -1.65 -0.48"], "nearest_slab_atoms_ang": ["Se -4.62 -2.67 -2.16", "Se -1.02 3.71 -2.14", "Se 2.70 -2.74 -2.14", "Se 4.55 0.49 -2.14", "Se 2.70 3.69 -2.14", "Se -0.97 -2.73 -2.12", "Se -2.85 0.53 -2.12", "Se 0.87 0.50 -2.15"]}}, "states_in_HSE06+D3(BJ)": {"flat": {"moment_of_the_cell_muB": 0.5, "work_function_eV": 3.91}, "heaped": {"moment_of_the_cell_muB": 0.0, "highest_filled_and_lowest_empty_level_on_the_mesh_from_the_vacuum_eV": [-3.91, -3.72]}, "clean slab": {"band_edges_from_the_vacuum_on_a_3x3_mesh_through_Gamma_eV": [-6.08, -4.12]}, "D3's_part_of_heaped_less_flat_which_can_jump_with_coordination_eV": 0.13}, "lone_adatom": {"binding_against_the_free_atom_eV": {"PBEsol": 0.37, "rev-vdW-DF2": 0.19}, "in_r²SCAN+rVV10": {"each_atom's_nearest_in_the_slab_ang": ["Se 2.70, Se 2.70, Se 2.70"], "heights_over_the_clean_slab's_highest_atom_but_H_ang": [1.68], "largest_move_of_a_slab_atom_but_H_ang": 0.09, "bader_charge_e": 0.36, "atoms'_Hirshfeld_moments_muB": [0.0], "moment_of_the_cell_muB": 0.0, "highest_filled_and_lowest_empty_level_on_the_mesh_from_the_vacuum_eV": [-5.06, -4.25]}}, "free_atom's_unpaired_electrons": {"r²SCAN+rVV10": 0.0, "PBEsol": 0.0, "rev-vdW-DF2": 0.0, "HSE06+D3(BJ)": 0.0}, "bulk_metal_cohesive_energy_eV": {"r²SCAN+rVV10": 1.69, "PBEsol": 1.58, "rev-vdW-DF2": 1.1}, "clean_slab_in_r²SCAN+rVV10": {"band_edges_from_the_vacuum_on_a_3x3_mesh_through_Gamma_eV": [-5.95, -4.36]}, "other_runs": "Those of the lone adatom, the clean slab and the other references are in this pair's record of two atoms, and each smaller cluster's in its own.", "notes_on_the_results": {"doubts": ["With 6 Zn a learned potential gave a lower structure that came too near its periodic image, such as an endless chain, so a larger cell may hold a lower and longer shape.", "The program questioned the state or energy of the flat cluster in HSE06+D3(BJ) (excitonic_instability)."]}, "run_times": ["relaxations with a learned potential, and not DFT, 5 runs (54 atoms): 1 to 12 s each on one shared H100.", "search for a cluster's structures on the learned potential PET-MAD-S v1.6.0 (54 atoms): 232 s on 8 vCPUs (Intel Xeon).", "search for a cluster's structures on the learned potential PET-OMat-S v1.0.0 (54 atoms): 168 s on 8 vCPUs (Intel Xeon).", "r²SCAN+rVV10 points of a first look at a cluster, in the DFT code, 9 runs (54 atoms): 11 to 15 s each on one H100.", "r²SCAN+rVV10 points of a first look at a cluster (first steps chosen on PET-MAD-S v1.6.0, corrected to them), in the DFT code, 5 runs (54 atoms): 19 to 29 s each on one H100.", "r²SCAN+rVV10 points of a first look at a cluster (first steps chosen on PET-OMat-S v1.0.0, corrected to them), in the DFT code, 7 runs (54 atoms): 17 to 21 s each on one H100.", "r²SCAN+rVV10 points that relax a cluster (first steps chosen on PET-OMat-S v1.0.0, corrected to them), in the DFT code, 3 runs (54 atoms): 13 to 31 s each on one H100.", "r²SCAN+rVV10 points that relax a cluster (first steps chosen on PET-MAD-S v1.6.0, corrected to them), in the DFT code, 2 runs (54 atoms): 15 to 17 s each on one H100.", "r²SCAN+rVV10 points that relax a cluster, in the DFT code, 3 runs (54 atoms): 12 to 19 s each on one H100.", "r²SCAN+rVV10 points that relax a cluster, with the search for lower states (first steps chosen on PET-OMat-S v1.0.0, corrected to them), in the DFT code, 2 runs (54 atoms): 47 to 51 s each on one H100.", "r²SCAN+rVV10 points that relax a cluster, with the search for lower states (first steps chosen on PET-MAD-S v1.6.0, corrected to them), in the DFT code (54 atoms): 46 s on one H100.", "PBEsol points that relax a cluster, with the search for lower states (first steps chosen on PET-OMat-S v1.0.0, corrected to them), in the DFT code (54 atoms): 29 s on one H100.", "rev-vdW-DF2 points that relax a cluster, with the search for lower states (first steps chosen on PET-OMat-S v1.0.0, corrected to them), in the DFT code (54 atoms): 35 s on one H100.", "HSE06+D3(BJ) single point of a cluster on its slab, with the search for lower states, in the DFT code, 2 runs (54 atoms): 58 to 61 s each on one H100.", "r²SCAN+rVV10 single points of a cluster lifted off its slab, with the search for lower states, in the DFT code, 2 runs (6 atoms): 10 s each on one H100.", "PBEsol points that relax a cluster, with the search for lower states (first steps chosen on PET-MAD-S v1.6.0, corrected to them), in the DFT code (54 atoms): 32 s on one H100.", "rev-vdW-DF2 points that relax a cluster, with the search for lower states (first steps chosen on PET-MAD-S v1.6.0, corrected to them), in the DFT code (54 atoms): 35 s on one H100."]}